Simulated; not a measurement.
{"reaction": "Hf(CH3)2F2 + Al(CH3)3 → Hf(CH3)3F + Al(CH3)2F", "what": "Exchange of ligands in the gas: F on Hf changes places with CH3 on the Al of Al(CH3)3.", "about": "One reaction of two uncharged molecules in the gas. The first is a precursor for atomic layer or chemical vapour deposition, a fragment of one or the product of its earlier exchanges, and the other a co-reactant, etchant, by-product or radical that it may meet. Such reactions run where doses overlap, and are only analogues of those on a surface. The reaction was listed by rule, so the same pair may react faster in another way, and its molecules may never have been made. Each is taken as a monomer, though some, such as BH3 and many of Al's, dimerise. Formulas show which atoms are joined, and no multiple bonds.", "method": {"program": "PySCF 2.15.1, in Gaussian basis sets with density fitting. Elements beyond Kr have scalar-relativistic core potentials, and lighter ones no relativity.", "search": "The learned potential OrbMol-v2 searched each molecule's shapes, conformers and spins. It sought the path from random guesses with the bonds half made, and by drawing the free molecules together, and followed each saddle down on both sides. Isomers of one complex are taken to interconvert freely.", "structures": "The lowest few forms of each molecule and the lowest path's saddles were relaxed in ωB97X-D3(BJ), in def2-TZVP with def2-SVP on C and H. So were that path's intermediates, and the reactants' complex and the deepest one where the potential binds them by over 34 kJ/mol, in one whole spin. That functional also gave the harmonic vibrations (by finite differences), the dipoles, the Mayer bond orders and the Hirshfeld charges, whose free atoms are spherical, spin-restricted Hartree–Fock ones.", "energies": "Single points on those structures in def2-TZVPD, with no counterpoise correction. ωB97M-V is the main method, and each molecule has the spin that is lowest in it. Open shells are unrestricted, and so is a singlet saddle, pair's complex or molecule with a partly filled d shell, where ωB97X-D3(BJ) finds that lower. Those states were tested for stability only in that functional, from which the others start. The d⁰ molecules of Cr, Ru and Os were tested too, unless a doubt says otherwise, but are taken as open shells only where all four functionals prefer that by 8 kJ/mol or more, since exact exchange favours it. Other singlet molecules are restricted and untested. r²SCAN has no exact exchange, and usually puts barriers too low. Spin–orbit coupling is left out, but for the levels of free O, OH and halogen atoms, which are from separate first-order PBE0 runs in our DFT code.", "CCSD(T)": "On restricted Hartree–Fock orbitals with a frozen core, in def2-TZVPP, plus MP2's change on going to def2-QZVPP. It isn't extrapolated to a complete basis. Transition metals' outer s and p shells, and the d shells of Ga to Br and In to I, are correlated in these valence bases with no counterpoise correction, which overbinds their saddles and complexes (by up to 26 kJ/mol, or 39%, in a few tests in MP2).", "thermal_terms": "Ideal gases at 1 bar, of rigid rotors with unscaled harmonic vibrations, each in one conformer. The entropy of modes under about 100 cm⁻¹ is damped by Grimme's formula. All the methods share these terms.", "rates": "Transition-state theory from the free reactants over each saddle, with Eckart's tunnelling. That is in series with their meeting, as hard spheres 5 Å across, and with the products' parting, by detailed balance with such a meeting (or for a single product, with its falling apart at kT/h). They're forward rates, in the limit of high pressure, with any complex in a steady state. An error of 10 kJ/mol changes one eightfold at 300 °C. The shared entropies' error can be tenfold too, and isn't in the spread."}, "known_errors": ["Against measurements on small molecules, ωB97M-V missed three of our five marks. Its reaction enthalpies are off by 7 kJ/mol on average (8%) in 27 cases with no transition metal, which passed, and by 20 (24%) in 14 with one, which missed. Its 16 rates of abstraction are off threefold on average, which passed. Its 12 other rates are off twentyfold, and their changes between like cases by 106%, which missed. The worst are its only two of transition metals: Ti(NMe2)4 with NH3 is ten million times too slow, for no known reason, and Fe(CO)4 with H2, which changes spin, 20,000 times too fast. Its 20 activation energies are off by 7 kJ/mol (42%), which missed. In that order CCSD(T), which lacks that Ti case, is off by 6%, 16%, elevenfold, eightfold and 21%. Four more cases have no calculated rate. Nearly all the rates are of silanes and germanes, and none is of Mo, W, Ru, Rh or Ir, nor of an exchange between centres, a silylation, an addition to an oxo or a transfer of O.", "In 47 random cases with a rate, most of them small, a separate search from other random starts gave one over ten times higher in 1 (2%), by 300,000 times, and over ten times lower in 2.", "DFT refines only the potential's lowest saddle for a stage, unless that fails. "], "molecules": {"Hf(CH3)2F2": {"spin": "singlet", "reacting_bonds": ["Hf–F 1.91 Å, order 0.98"], "charges_e": ["Hf +0.90"], "dipole_D": 1.33, "symmetry_number": 2}, "Al(CH3)3": {"spin": "singlet", "reacting_bonds": ["Al–C 1.96 Å, order 1.05"], "dipole_D": 0.01, "symmetry_number": 6}, "Hf(CH3)3F": {"spin": "singlet", "reacting_bonds": ["Hf–C 2.21 Å, order 1.00"], "charges_e": ["Hf +0.84"], "dipole_D": 1.23, "symmetry_number": 3}, "Al(CH3)2F": {"spin": "singlet", "reacting_bonds": ["Al–F 1.67 Å, order 1.06"], "charges_e": ["Al +0.65"], "dipole_D": 1.97, "symmetry_number": 2}}, "reaction_enthalpy_at_298_K_kJ_mol": {"ωB97M-V": 34.3, "PW6B95-D3(BJ)": 33.7, "PBE0-D3(BJ)": 35.6, "r²SCAN-D4": 35.5, "CCSD(T)": 31.7, "range": "3.9 kJ/mol, 11% of their mean size", "signs": "agree"}, "of_which_zero_point_kJ_mol": -3.0, "reaction_entropy_at_298_K_J_mol_K": 20.6, "ωB97M-V_reaction_free_energy_at_1_bar_kJ_mol": {"100 °C": 26.8, "200 °C": 24.9, "300 °C": 23.0, "400 °C": 21.1}, "paths": [{"whole_spin": "singlet", "tries": 64, "path": "The lowest found. A lower one may exist.", "stages": [{"no_barrier": "On the potential the free reactants can fall together into the products' complex with no barrier. ωB97X-D3(BJ) single points at 17 places on that approach, from +3 to -113 kJ/mol over those molecules in their lowest spins, show none over 4 kJ/mol, though one between two of them wouldn't show, and that functional and basis tend to bind more than ωB97M-V does."}], "lowest_complexes_found": [{"what": "a partly reacted form", "enthalpy_over_the_free_reactants_at_298_K_kJ_mol": {"ωB97M-V": -77.8, "PW6B95-D3(BJ)": -79.4, "PBE0-D3(BJ)": -71.3, "r²SCAN-D4": -78.6, "range": "8.1 kJ/mol, 11% of their mean size", "signs": "agree"}, "entropy_at_298_K_J_mol_K": -186.5, "parting": ["Hf–F 2.15 Å, order 0.44", "Al–C 2.02 Å, order 0.85"], "forming": ["Hf–C 2.70 Å, order 0.25", "Al–F 1.82 Å, order 0.58"], "other_bonds_between_the_two": ["Hf–C 2.74 Å, order 0.23"], "charge_on_the_first_reactants_atoms_e": -0.1}, {"what": "the products' complex", "enthalpy_over_the_free_reactants_at_298_K_kJ_mol": {"ωB97M-V": -105.2, "PW6B95-D3(BJ)": -103.5, "PBE0-D3(BJ)": -95.9, "r²SCAN-D4": -105.2, "range": "9.3 kJ/mol, 9% of their mean size", "signs": "agree"}, "entropy_at_298_K_J_mol_K": -167.9, "parting": ["Hf–F 2.17 Å, order 0.40", "Al–C 4.56 Å, order 0.00"], "forming": ["Hf–C 2.20 Å, order 1.04", "Al–F 1.81 Å, order 0.60"], "other_bonds_between_the_two": ["F–Al 1.82 Å, order 0.60"], "charge_on_the_first_reactants_atoms_e": 0.02}]}], "rates": {"no_saddle": "The methods enter only by the reaction's free energy, so their agreement says nothing of the rate's error.", "°C": [100, 200, 300, 400], "log10_rate_constant_cm3_per_molecule_and_s": {"ωB97M-V": [-13.3, -12.2, -11.5, -11.1], "PW6B95-D3(BJ)": [-13.2, -12.2, -11.5, -11.0], "PBE0-D3(BJ)": [-13.5, -12.4, -11.7, -11.2], "r²SCAN-D4": [-13.5, -12.4, -11.7, -11.1], "CCSD(T)": [-12.9, -11.9, -11.3, -10.9], "range": [0.6, 0.5, 0.4, 0.3]}, "ωB97M-V_log10_chance_per_collision": [-3.8, -2.8, -2.1, -1.7], "ωB97M-V_limited_at_300_°C_by": "the products' parting, so this is only a ceiling, and the need to line up can make the real rate far lower"}, "run_times": ["search over shapes, conformers and spins, with the learned potential OrbMol-v2, 4 runs (10 to 14 atoms): 19 to 31 s each on 4 vCPUs (AMD EPYC, Intel Xeon).", "ωB97X-D3(BJ) relaxations and vibrations, and single points in four functionals, in PySCF, 2 runs (11 to 14 atoms): 240 to 252 s each on 8 vCPUs (AMD EPYC).", "ωB97X-D3(BJ) relaxations and vibrations, and single points in four functionals, in PySCF, 2 runs (10 to 13 atoms): 127 to 320 s each on 4 vCPUs (AMD EPYC).", "search for a reaction's path, with the learned potential OrbMol-v2 (24 atoms): 700 s on 16 vCPUs (AMD EPYC).", "ωB97X-D3(BJ) single points along a path, in PySCF (24 atoms): 320 s on 8 vCPUs (AMD EPYC).", "ωB97X-D3(BJ) relaxation of a complex, its vibrations, and single points in four functionals, in PySCF, 2 runs (24 atoms): 2,265 to 2,623 s each on 8 vCPUs (AMD EPYC, Intel Xeon).", "CCSD(T) in a triple-zeta basis, and MP2 in that and a quadruple-zeta one, in PySCF, 2 runs (11 to 14 atoms): 874 to 921 s each on 16 vCPUs (AMD EPYC).", "CCSD(T) in a triple-zeta basis, and MP2 in that and a quadruple-zeta one, in PySCF, 2 runs (10 to 13 atoms): 176 to 398 s each on 8 vCPUs (AMD EPYC)."]}